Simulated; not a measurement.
{"formula": "K2Rh2GeO6", "space_group": "C2/m", "property": "Bader charges", "method": {"name": "r²SCAN, with Bader's analysis of the density", "program": "our DFT code", "known_error": "In our tests on over 100 crystals, our DFT code's and VASP's mean charges of an element differed by 0.01 e in the median, and by about 0.3 e at most, in perchlorates, where our DFT code's match a calculation with all the electrons."}, "notes": ["A Bader charge is not an oxidation state: in a salt it's usually smaller, and in an alloy it also counts how the atoms share the space.", "Our own script averages the atoms' charges, and gives any maximum of the density on a bond between two like atoms of a non-metal or metalloid to those atoms.", "The remaining notes are on the crystal's structure and ground state.", "In our tests on compounds of Rh, Ir, Pd, Pt or Au with oxygen or a halogen, the gap in r²SCAN was typically 30 to 50% narrower than HSE06's, which may itself be too wide."], "values": {"mean_charges_e": {"K": 0.85, "Rh": 1.32, "Ge": 2.38, "O": -1.12}, "mean_basin_volumes_Å3": {"K": 17.6, "Rh": 12.4, "Ge": 6.8, "O": 12.6}}, "structure": {"cell": {"a": 5.259, "b": 9.13, "c": 6.337, "beta": 107.7}, "sites": [["K", "4g", 0, 0.1719, 0], ["Rh", "4h", 0, 0.3335, 0.5], ["Ge", "2c", 0, 0, 0.5], ["O", "4i", 0.2568, 0, 0.3352], ["O", "8j", 0.2189, 0.159, 0.6653]], "relaxed_in": "r²SCAN", "starting_structure": "a guess, made by putting other elements into another crystal's structure, and relaxing or resizing it with learned potentials"}, "ground_state": {"method": "r²SCAN", "program": "our DFT code", "energy_above_hull_meV_per_atom": 0, "magnetic_order": "none"}, "run_times": {"this_property": ["Our DFT code, r²SCAN single point with Bader charges (11 atoms, 240 k-points): 34 s on 4 vCPUs (Intel Xeon)."]}}